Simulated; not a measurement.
{"material": "P-6m2 MoP(10-10) on Fmmm Rb₂P₃(111)", "family": "metals on semiconductors and insulators", "design": {"substrate": "Rb2P3", "film": "MoP", "fit": 1}, "method": "One abrupt interface between two stoichiometric slabs in vacuum, at 0 K, with the film strained to the substrate. Indices are on the axes of each space group's standard setting. Each crystal was relaxed beforehand in r²SCAN+rVV10 in VASP. The learned potential PET-MAD ranked its faces and endings, and with D3 chose the arrangement, and but for magnetic metals and some other magnets set the film's thinning and inner displacements and each slab's far face, which DFT holds as they are. r²SCAN+rVV10 in our DFT code (PAW, 480 eV, dipole correction) relaxed up to 6 Å on each side of the interface, and the same atoms of each slab alone, for up to three pairs of endings. The values are those of the pair with the highest work of separation less the cost of its two cuts, which is the potential's less what the bare slabs gain in DFT. Band edges are those of the unstrained bulk crystals in HSE06, plus any spin–orbit shift from r²SCAN in VASP, lined up by the atoms' potentials in each slab's middle, and followed to the interface along any field there.", "check_against_measurements": {"summary": "The barriers were compared with published measurements on 249 pairs, whatever face was measured and with a pair's two barriers related by its measured gap, and were 0.45 eV off for electrons and 0.53 for holes (root mean square), with the largest misses on wide gaps. Their differences between two substrates under one metal beat predicting none, though for electrons only narrowly without the gaps of over 5 eV, but those between two metals on one substrate didn't: they were 0.44 eV off against 0.38, though 70% of those measured at 0.2 eV or more had the right sign. The works were compared with those of 62 pairs, mostly from liquid drops on ceramics or glass and then raised by 28% (the median by which the solid metals' calculated surface energies exceed their liquids' measured surface tensions), and were 0.76 J/m² too high on average, most of all on nitrides, SiC and diamond, and their differences were worse than predicting none (1.04 against 0.54 J/m²). The dipole is unchecked. Where two metals' barriers were calculated to differ by 0.65 eV or more, the measured difference was typically a third of that, so a ranking of metals is the calculation's, and may not hold in real contacts. The 25 electron barriers that were calculated at 0.6 eV or less, with 1.5 eV or more for holes, were 0.5 eV too low on average. About a fifth of the library was added after this comparison: most of its magnets, ordered alloys and semimetals, every crystal of over 24 atoms, and those with Pr, Nd or a noble gas. Eleven electron barriers with those metals, seven of them Cr's, were then 0.77 eV off, or 0.43 without Cr on BN, which was 2.2 eV too low. Three more were stopped unfinished.", "properties": {"electron barrier": {"bar": "missed, with an error in a change of substrate of 0.63 eV, against a bar of 0.40 and 1.31 for predicting no change", "least_change_taken_as_resolved": "0.65 eV"}, "hole barrier": {"bar": "missed, with an error in a change of substrate of 0.80 eV, against a bar of 0.40 and 1.71 for predicting no change", "least_change_taken_as_resolved": "0.8 eV"}}, "failed": {"a barrier's change between two metals on one substrate": "an error of 0.44 eV, against a bar of 0.40 and 0.38 for predicting no change", "work of separation": "an error in a change of 1.04 J/m², against a bar of 0.45 and 0.54 for predicting no change"}}, "known_limit": "Against measurements of liquid metals on crystals with a gap, this method's works of separation did worse than predicting no change. They are those of ideal, clean faces, and can be many times the measured ones, above all on diamond, SiC and nitrides.", "warnings": ["Nothing tests how far the two crystals would react in time, or whether this interface could be grown. Other faces, endings or oxygen contents can give very different values."], "substrate": {"formula": "Rb2P3", "space_group": "Fmmm", "lattice_lengths_A": [8.96, 9.588, 14.57], "face": "(111)", "cells_in_the_ending": 1, "outer_planes_before_relaxing": "Rb₂P, P₂ at 0.8 Å, P₂ at 2.5 Å", "on_the_relaxed_bare_face": "each element's outermost atom lies at a depth of 0.0 Å for P and 0.1 Å for Rb", "hse06_gap_eV": 1.36, "r2scan_rvv10_gap_without_spin_orbit_coupling_eV": 0.94, "spin_orbit_coupling_included": true, "bare_ionisation_energy_eV": 2.76, "bare_electron_affinity_eV": 1.41}, "film": {"formula": "MoP", "space_group": "P-6m2", "lattice_lengths_A": [3.229, 3.229, 3.18], "face": "(10-10)", "cells_in_the_ending": 1, "outer_planes_before_relaxing": "P, Mo at 0.9 Å, P at 2.8 Å", "on_the_relaxed_bare_face": "each element's outermost atom lies at a depth of 0.0 Å for P and 1.0 Å for Mo", "note": "The lattice lengths are the unstrained crystal's, and the bare levels the strained film's.", "bare_work_function_eV": 5.44}, "fit": "10 cells of MoP(10-10) on 2 of Rb₂P₃(111), with [1-210] along [1-10], in 104.8 Å² and 180 atoms; the film is strained by +2.5% and −0.5% in the plane and −0.6% along its normal", "values": {"electron_barrier_eV": 1.12, "hole_barrier_eV": 0.23, "work_of_separation_J_per_m2": 0.58, "shortest_distance_across_A": 2.7, "interface_dipole_eV": 2.91}, "standard_errors": {}, "definitions": {"electron_barrier_eV": "The substrate's conduction edge less the Fermi level.", "hole_barrier_eV": "The Fermi level less the substrate's valence edge.", "work_of_separation_J_per_m2": "The energy to part the interface into two relaxed slabs, with the film still strained.", "shortest_distance_across_A": "The shortest distance between an atom of the substrate and one of the film.", "interface_dipole_eV": "How far joining raises the film's levels against the substrate's, from where a common vacuum level puts them."}, "search": ["the learned potential PET-MAD, with D3's dispersion, relaxed 32 placings, and has a work of separation of 0.89 J/m² for this one", "Rb₂P₃ ends, before relaxing and in one cell of its face, in Rb₂P, P₂ at 0.8 Å, P₂ at 2.5 Å", "MoP ends, before relaxing and in one cell of its face, in P, Mo at 0.9 Å, P at 2.8 Å"], "other_endings": [], "bonding": "shortest distance across 2.70 Å (P–P, the film's atom first); contacts within 1.17 times their covalent radii and 0.7 Å of both atoms' shortest: P–Rb 7.6 per nm² at 3.11–3.72 Å", "structure": {"cell_A": [[6.562, 0.0, 0.0], [-0.444, 15.973, 0.0], [0.0, 0.0, 50.4]], "symbols": "Rb P Rb P P P P Rb P Rb Rb P Rb P P P P Rb P Rb Rb P Rb P P P P Rb P Rb Rb P Rb P P P P Rb P Rb Rb P Rb P P P P Rb P Rb Rb P Rb P P P P Rb P Rb Rb P Rb P P P P Rb P Rb Rb P Rb P P P P Rb P Rb Mo P Mo P Mo P Mo P Mo P Mo P Mo P Mo P Mo P Mo P Mo P Mo P Mo P Mo P Mo P Mo P Mo P Mo P Mo P Mo P Mo P Mo P Mo P Mo P Mo P Mo P Mo P Mo P Mo P Mo P Mo P Mo P Mo P Mo P Mo P Mo P Mo P Mo P Mo P Mo P Mo P Mo P Mo P Mo P Mo P Mo P Mo P Mo P Mo P Mo P", "substrate_atoms": 80, "positions_from_the_learned_potential_A": [[3.23, 2.04, 7.23], [6.48, 0.91, 7.22], [5.07, 6.06, 7.53], [1.76, 7.36, 8.08], [6.44, 2.89, 8.04], [0.45, 7.83, 9.73], [5.2, 3.35, 9.75], [1.92, 4.69, 10.43], [3.94, 1.82, 10.6], [0.62, 0.66, 10.62], [0.2, 7.46, 13.21], [3.44, 6.28, 13.21], [5.45, 3.39, 13.39], [2.17, 4.74, 14.0], [0.38, 0.26, 14.09], [0.9, 5.17, 15.68], [5.67, 0.69, 15.77], [2.39, 2.04, 16.38], [0.9, 7.13, 16.56], [4.14, 5.95, 16.57], [0.64, 4.78, 19.18], [3.88, 3.6, 19.18], [5.9, 0.7, 19.36], [2.61, 2.05, 19.97], [3.88, 5.56, 20.06], [1.35, 2.49, 21.65], [2.61, 6.0, 21.74], [5.9, 7.35, 22.35], [1.35, 4.45, 22.53], [4.59, 3.27, 22.54], [1.1, 2.13, 25.16], [4.35, 0.92, 25.1], [2.88, 5.99, 25.55], [6.1, 7.42, 26.08], [4.37, 2.8, 26.12], [4.94, 7.93, 27.85], [3.1, 3.16, 27.81], [-0.1, 4.74, 28.5], [1.81, 1.6, 28.52], [5.11, 0.18, 28.44], [-0.27, 10.03, 7.23], [2.98, 8.9, 7.22], [1.57, 14.05, 7.53], [4.82, 15.35, 8.08], [2.94, 10.88, 8.04], [3.51, 15.81, 9.73], [1.7, 11.34, 9.75], [4.98, 12.68, 10.43], [0.44, 9.8, 10.6], [3.68, 8.65, 10.62], [3.26, 15.45, 13.21], [-0.07, 14.27, 13.21], [1.95, 11.37, 13.39], [5.23, 12.72, 14.0], [3.44, 8.24, 14.09], [3.96, 13.16, 15.68], [2.17, 8.68, 15.77], [5.45, 10.03, 16.38], [3.96, 15.12, 16.56], [0.64, 13.94, 16.57], [3.7, 12.77, 19.18], [0.38, 11.59, 19.18], [2.39, 8.69, 19.36], [5.67, 10.04, 19.97], [0.38, 13.55, 20.06], [4.41, 10.48, 21.65], [5.67, 13.98, 21.74], [2.39, 15.33, 22.35], [4.41, 12.44, 22.53], [1.08, 11.26, 22.54], [4.11, 10.09, 25.13], [0.8, 8.88, 25.16], [5.92, 14.0, 25.28], [2.65, 15.32, 25.81], [0.82, 10.88, 25.94], [1.37, 15.69, 27.5], [6.11, 11.44, 27.56], [2.73, 12.66, 28.48], [4.84, 9.99, 28.48], [1.61, 8.79, 28.53], [0.06, 15.38, 43.18], [5.38, 1.0, 42.5], [4.99, 15.38, 40.6], [3.75, 1.0, 39.69], [0.07, 15.38, 37.83], [5.39, 1.0, 36.91], [4.99, 15.37, 35.05], [3.74, 0.99, 34.15], [3.34, 15.38, 32.34], [5.39, 1.03, 31.4], [3.34, 15.38, 43.18], [2.1, 1.0, 42.5], [1.71, 15.38, 40.6], [0.47, 1.0, 39.69], [3.35, 15.38, 37.83], [2.11, 1.0, 36.91], [1.7, 15.37, 35.05], [0.47, 0.99, 34.14], [0.07, 15.38, 32.33], [2.12, 1.0, 31.32], [0.42, 2.6, 43.18], [5.29, 4.2, 42.5], [5.34, 2.6, 40.6], [3.66, 4.2, 39.69], [0.42, 2.6, 37.83], [5.3, 4.19, 36.91], [5.34, 2.6, 35.06], [3.65, 4.2, 34.15], [3.69, 2.6, 32.36], [5.28, 4.18, 31.38], [3.7, 2.6, 43.18], [2.01, 4.2, 42.5], [2.06, 2.6, 40.6], [0.38, 4.2, 39.69], [3.7, 2.6, 37.83], [2.02, 4.19, 36.91], [2.06, 2.6, 35.06], [0.38, 4.2, 34.16], [0.44, 2.61, 32.36], [2.02, 4.2, 31.28], [0.33, 5.8, 43.18], [5.21, 7.39, 42.5], [5.25, 5.8, 40.6], [3.57, 7.39, 39.69], [0.33, 5.79, 37.83], [5.21, 7.39, 36.91], [5.25, 5.79, 35.06], [3.57, 7.39, 34.13], [3.62, 5.78, 32.34], [5.22, 7.39, 31.27], [3.61, 5.8, 43.18], [1.92, 7.39, 42.5], [1.97, 5.8, 40.6], [0.29, 7.39, 39.69], [3.62, 5.79, 37.83], [1.93, 7.39, 36.91], [1.97, 5.8, 35.06], [0.29, 7.39, 34.14], [0.32, 5.78, 32.36], [1.93, 7.34, 31.34], [0.24, 8.99, 43.18], [5.12, 10.59, 42.5], [5.16, 8.99, 40.6], [3.48, 10.59, 39.69], [0.25, 8.99, 37.83], [5.12, 10.58, 36.91], [5.17, 8.99, 35.05], [3.48, 10.58, 34.12], [3.53, 8.97, 32.33], [5.13, 10.55, 31.32], [3.52, 8.99, 43.18], [1.84, 10.59, 42.5], [1.88, 8.99, 40.6], [0.2, 10.59, 39.69], [3.53, 8.99, 37.83], [1.84, 10.58, 36.91], [1.89, 8.99, 35.05], [0.2, 10.59, 34.12], [0.25, 8.98, 32.34], [1.85, 10.59, 31.29], [0.15, 12.19, 43.18], [5.03, 13.78, 42.5], [5.08, 12.18, 40.6], [3.39, 13.78, 39.69], [0.16, 12.18, 37.83], [5.04, 13.78, 36.91], [5.08, 12.18, 35.05], [3.39, 13.77, 34.13], [3.45, 12.18, 32.32], [5.02, 13.79, 31.24], [3.43, 12.19, 43.18], [1.75, 13.78, 42.5], [1.79, 12.18, 40.6], [0.11, 13.78, 39.69], [3.44, 12.18, 37.83], [1.75, 13.78, 36.91], [1.8, 12.18, 35.05], [0.11, 13.77, 34.12], [0.15, 12.18, 32.31], [1.74, 13.79, 31.32]], "relaxed_positions_A": [[3.23, 2.04, 7.23], [6.48, 0.91, 7.22], [5.07, 6.06, 7.53], [1.76, 7.36, 8.08], [6.44, 2.89, 8.04], [0.45, 7.83, 9.73], [5.2, 3.35, 9.75], [1.92, 4.69, 10.43], [3.94, 1.82, 10.6], [0.62, 0.66, 10.62], [0.2, 7.46, 13.21], [3.44, 6.28, 13.21], [5.45, 3.39, 13.39], [2.17, 4.74, 14.0], [0.38, 0.26, 14.09], [0.9, 5.17, 15.68], [5.67, 0.69, 15.77], [2.39, 2.04, 16.38], [0.9, 7.13, 16.56], [4.14, 5.95, 16.57], [0.64, 4.78, 19.18], [3.88, 3.6, 19.18], [5.9, 0.7, 19.36], [2.61, 2.05, 19.97], [3.88, 5.56, 20.06], [1.35, 2.49, 21.65], [2.61, 6.0, 21.74], [5.9, 7.35, 22.35], [1.35, 4.45, 22.53], [4.59, 3.27, 22.54], [1.09, 2.12, 25.21], [4.26, 0.93, 25.11], [2.87, 5.95, 25.47], [6.16, 7.36, 25.95], [4.38, 2.77, 26.19], [4.87, 7.88, 27.63], [3.1, 3.16, 27.92], [-0.17, 4.74, 28.44], [1.81, 1.6, 28.65], [5.1, 0.19, 28.41], [-0.27, 10.03, 7.23], [2.98, 8.9, 7.22], [1.57, 14.05, 7.53], [4.82, 15.35, 8.08], [2.94, 10.88, 8.04], [3.51, 15.81, 9.73], [1.7, 11.34, 9.75], [4.98, 12.68, 10.43], [0.44, 9.8, 10.6], [3.68, 8.65, 10.62], [3.26, 15.45, 13.21], [-0.07, 14.27, 13.21], [1.95, 11.37, 13.39], [5.23, 12.72, 14.0], [3.44, 8.24, 14.09], [3.96, 13.16, 15.68], [2.17, 8.68, 15.77], [5.45, 10.03, 16.38], [3.96, 15.12, 16.56], [0.64, 13.94, 16.57], [3.7, 12.77, 19.18], [0.38, 11.59, 19.18], [2.39, 8.69, 19.36], [5.67, 10.04, 19.97], [0.38, 13.55, 20.06], [4.41, 10.48, 21.65], [5.67, 13.98, 21.74], [2.39, 15.33, 22.35], [4.41, 12.44, 22.53], [1.08, 11.26, 22.54], [4.12, 10.07, 25.08], [0.81, 8.91, 25.07], [5.9, 13.99, 25.3], [2.6, 15.32, 25.87], [0.81, 10.87, 25.93], [1.37, 15.66, 27.63], [6.08, 11.39, 27.58], [2.72, 12.57, 28.45], [4.82, 9.86, 28.42], [1.53, 8.74, 28.47], [0.06, 15.39, 43.21], [5.38, 1.01, 42.53], [4.99, 15.39, 40.63], [3.75, 1.01, 39.72], [0.07, 15.38, 37.86], [5.39, 1.01, 36.93], [4.99, 15.38, 35.07], [3.74, 1.0, 34.16], [3.34, 15.39, 32.33], [5.4, 1.04, 31.39], [3.34, 15.39, 43.21], [2.1, 1.01, 42.53], [1.71, 15.39, 40.63], [0.47, 1.01, 39.72], [3.35, 15.38, 37.86], [2.11, 1.01, 36.93], [1.71, 15.38, 35.07], [0.47, 1.0, 34.16], [0.08, 15.4, 32.32], [2.12, 1.0, 31.27], [0.42, 2.61, 43.21], [5.29, 4.21, 42.53], [5.34, 2.61, 40.63], [3.66, 4.2, 39.72], [0.42, 2.61, 37.86], [5.3, 4.2, 36.93], [5.34, 2.6, 35.08], [3.65, 4.2, 34.18], [3.67, 2.61, 32.35], [5.29, 4.18, 31.41], [3.7, 2.61, 43.21], [2.01, 4.21, 42.53], [2.06, 2.61, 40.63], [0.38, 4.2, 39.72], [3.7, 2.61, 37.86], [2.02, 4.2, 36.93], [2.06, 2.6, 35.08], [0.38, 4.2, 34.19], [0.44, 2.62, 32.36], [2.01, 4.22, 31.3], [0.33, 5.81, 43.21], [5.2, 7.4, 42.53], [5.25, 5.8, 40.63], [3.57, 7.4, 39.72], [0.33, 5.8, 37.86], [5.21, 7.4, 36.93], [5.25, 5.8, 35.08], [3.57, 7.4, 34.18], [3.62, 5.79, 32.36], [5.22, 7.38, 31.34], [3.61, 5.81, 43.21], [1.92, 7.4, 42.53], [1.97, 5.8, 40.63], [0.29, 7.4, 39.72], [3.62, 5.8, 37.86], [1.93, 7.4, 36.93], [1.98, 5.8, 35.08], [0.29, 7.4, 34.18], [0.33, 5.8, 32.38], [1.93, 7.38, 31.38], [0.24, 9.0, 43.21], [5.12, 10.6, 42.53], [5.16, 9.0, 40.63], [3.48, 10.59, 39.72], [0.25, 8.99, 37.86], [5.12, 10.59, 36.93], [5.17, 9.0, 35.08], [3.49, 10.6, 34.16], [3.53, 8.98, 32.35], [5.13, 10.59, 31.31], [3.52, 9.0, 43.21], [1.84, 10.6, 42.53], [1.88, 9.0, 40.63], [0.2, 10.59, 39.72], [3.53, 8.99, 37.86], [1.84, 10.59, 36.93], [1.89, 9.0, 35.08], [0.2, 10.6, 34.15], [0.24, 8.99, 32.35], [1.85, 10.59, 31.31], [0.15, 12.2, 43.21], [5.03, 13.79, 42.53], [5.08, 12.19, 40.63], [3.39, 13.79, 39.72], [0.16, 12.19, 37.86], [5.03, 13.78, 36.93], [5.08, 12.19, 35.07], [3.39, 13.78, 34.16], [3.46, 12.18, 32.34], [5.02, 13.82, 31.28], [3.43, 12.2, 43.21], [1.75, 13.79, 42.53], [1.79, 12.19, 40.63], [0.11, 13.79, 39.72], [3.44, 12.19, 37.86], [1.75, 13.78, 36.93], [1.8, 12.19, 35.07], [0.11, 13.79, 34.15], [0.15, 12.19, 32.32], [1.75, 13.78, 31.32]], "largest_force_eV_per_A": 0.065}, "run_times": ["structure search with the learned potential PET-MAD and D3 (180 atoms): 270 s on 16 vCPUs (AMD EPYC).", "r²SCAN+rVV10 potentials and edges of a bulk crystal in our DFT code (10 atoms): 9 s on 16 vCPUs (Intel Xeon).", "HSE06 band edges of a bulk crystal in our DFT code (10 atoms): 11 s on 16 vCPUs (AMD EPYC).", "r²SCAN+rVV10 relaxation of a slab in our DFT code, 3 runs (80 to 180 atoms): 109 to 1,035 s each on 16 vCPUs (Intel Xeon).", "r²SCAN+rVV10 single point of a slab in our DFT code (180 atoms): 205 s on 60 vCPUs (Intel Xeon).", "r²SCAN+rVV10 single point of a slab in our DFT code, 2 runs (80 to 100 atoms): 82 to 86 s each on 16 vCPUs (Intel Xeon)."]}